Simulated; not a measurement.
{"formula": "Ba7In10", "space_group": "R-3m", "property": "Bader charges", "method": {"name": "r²SCAN, with Bader's analysis of the density", "program": "our DFT code", "known_error": "In our tests on over 100 crystals, our DFT code's and VASP's mean charges of an element differed by 0.01 e in the median, and by about 0.3 e at most, in perchlorates, where our DFT code's match a calculation with all the electrons."}, "notes": ["Sites are numbered by element in the order of the structure's list, and are given only where an element's atoms differ by 0.05 e or more.", "A Bader charge is not an oxidation state: in a salt it's usually smaller, and in an alloy it also counts how the atoms share the space.", "Our own script averages the atoms' charges, and gives any maximum of the density on a bond between two like atoms of a non-metal or metalloid to those atoms.", "Electrons between the atoms, as in an electride, count as an atom's unless the density has a maximum there."], "caution": "The crystal's structure or ground state is in some doubt; see the notes after the results.", "values": {"mean_charges_e": {"Ba": 1.08, "In": -0.75}, "charges_of_unlike_sites_e": {"Ba1": 1.22, "Ba2": 1.07, "Ba3": 1.11, "Ba4": 0.98, "In1": -1.21, "In2": -0.93, "In3": -0.54}, "mean_basin_volumes_Å3": {"Ba": 33.7, "In": 36.7}}, "structure": {"cell": {"a": 6.403, "c": 50.959}, "sites": [["Ba", "3a", 0, 0, 0], ["Ba", "6c", 0, 0, 0.1398], ["Ba", "6c", 0, 0, 0.372], ["Ba", "6c", 0, 0, 0.448], ["In", "6c", 0, 0, 0.2107], ["In", "6c", 0, 0, 0.3031], ["In", "18h", 0.1595, 0.8405, 0.9242]], "relaxed_in": "r²SCAN", "starting_structure": "a guess, made by putting other elements into another crystal's structure, and relaxing or resizing it with learned potentials"}, "ground_state": {"method": "r²SCAN", "program": "our DFT code", "energy_above_hull_meV_per_atom": 38, "magnetic_order": "ferromagnetic", "kind_of_order_is_decided_in_this_method": false}, "notes_on_the_results": {"notes": ["The remaining notes are on the crystal's structure and ground state.", "DFT often gives a metal weak moments that the real one lacks, so this one's may not be real."]}, "run_times": {"this_property": ["Our DFT code, r²SCAN single point with Bader charges, 2 runs (17 atoms, 169 k-points, spin-polarised): 69 to 77 s each on 16 vCPUs (AMD EPYC)."]}}